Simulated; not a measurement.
{"formula": "La3MnGa3", "space_group": "C2/m", "property": "magnetic ground state among collinear orders", "method": {"name": "r²SCAN", "program": "dft", "known_error": "On metals of V to Ni other than oxides and halides in our tests, it told rightly whether a magnet has a net moment or is an antiferromagnet in 82 of 96, made strong magnets' net moments 14% too large on average, and gave moments to 13 of 22 that have no magnetic order. Its competing phases and elements may have used any of our builds. Put on one zero, their energies agreed within 0.13 meV per atom in nine of ten, but about one magnetic run in fifty ended in another state."}, "notes": ["The moments are spins alone, and a site's is that within a sphere whose radius is about 0.4 of its atom's shortest bond.", "A label such as La1 counts that element's sites, in the structure's order.", "Plain r²SCAN's moments in the antiferromagnetic metals that we tested were about right where the measured ones are large, but 1 to 2 μB too high where those are about 2 μB or less. Plain r²SCAN also gives moments, small or large, to many metals that have no magnetic order."], "caution": "Some of these results are doubtful; see the notes after them.", "structure": {"cell": {"a": 11.33, "b": 4.593, "c": 14.919, "beta": 111.18}, "sites": [["La", "4i", 0.0301, 0, 0.3796], ["La", "4i", 0.0969, 0, 0.9182], ["La", "4i", 0.2546, 0, 0.2269], ["Mn", "4i", 0.2552, 0, 0.5896], ["Ga", "4i", 0.3728, 0, 0.459], ["Ga", "4i", 0.3928, 0, 0.9261], ["Ga", "4i", 0.4404, 0, 0.7648]], "relaxed_in": "r²SCAN", "starting_structure": "a guess, made by putting other elements into a known structure and scaling its cell"}, "values": {"magnetic_order": "antiferromagnetic", "kind_of_order_is_decided_in_this_method": true, "net_moment_μB_per_formula_unit": 0.0, "site_moments_μB": {"La1": [0.04, -0.04], "La2": [0.11, -0.11], "La3": [0.05, -0.05], "Mn": [3.99, -3.99], "Ga1": [0.03, -0.03], "Ga3": [0.07, -0.07]}, "list_of_orders": [{"order": "spins opposed in none of the Mn–Mn pairs at 3.44 Å, none at 5.48 Å and all at 11.46 Å", "energy_meV_per_magnetic_atom": -0.1}, {"order": "parallel spins", "energy_meV_per_magnetic_atom": 0}, {"order": "the ground state's order (spins opposed in all of the Mn–Mn pairs at 3.44 Å, all at 5.48 Å and none at 11.46 Å)", "energy_meV_per_magnetic_atom": 0.0}, {"order": "spins opposed in all of the Mn–Mn pairs at 3.44 Å, all at 5.48 Å and all at 11.46 Å", "energy_meV_per_magnetic_atom": 3.8}]}, "ground_state": {"method": "r²SCAN", "program": "dft", "energy_above_hull_meV_per_atom": 19}, "notes_on_the_results": {"notes": ["By their coarse meshes of k-points, the list's energies can be several meV off.", "The crystal's relaxation moved far from the starting structure.", "Spins are opposed in all of the Mn–Mn pairs at 3.49 Å and in none at 4.59 Å. The spins form (001) layers 2.5 to 11.4 Å apart, two up and two down.", "This is the lowest state found from 18 collinear starts. The list's distances and energies, per Mn, are from rougher runs with fewer k-points, on the structure relaxed from parallel spins. With the two compared states relaxed and with the full k-points, this state lies 24 meV per Mn below parallel spins. The order that is lowest in the list has no final run to set against this one, so the pattern of the opposed spins is in doubt. The list leaves out further states, from +24 up.", "This order ends lower than in the list, after a relaxation that strains the crystal by up to 1.6% and shifts atoms by up to 0.09 Å."]}}